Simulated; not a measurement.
{"formula": "Fr5AgPoO2", "space_group": "P4/mmm", "property": "Bader charges", "method": {"name": "r²SCAN+rVV10, with Bader's analysis of the density", "program": "our DFT code", "known_error": "In our tests on over 100 crystals, our DFT code's and VASP's mean charges of an element differed by 0.01 e in the median, and by about 0.3 e at most, in perchlorates, where our DFT code's match a calculation with all the electrons."}, "notes": ["A Bader charge is not an oxidation state: in a salt it's usually smaller, and in an alloy it also counts how the atoms share the space.", "Our own script averages the atoms' charges, and gives any maximum of the density on a bond between two like atoms of a non-metal or metalloid to those atoms.", "The values leave out spin–orbit coupling.", "The remaining notes are on the crystal's structure and ground state.", "Nearly all the compounds of Fr and Po from which the hull is built are copies of like elements' compounds, so a missing competing phase is likelier than usual.", "r²SCAN+rVV10 puts Cu's and Ag's filled d levels too high, so such a compound's gap is typically 0.6 to 1.1 eV too narrow, and can close."], "values": {"mean_charges_e": {"Fr": 0.75, "Ag": 0.2, "Po": -1.36, "O": -1.29}, "mean_basin_volumes_Å3": {"Fr": 43.4, "Ag": 32.6, "Po": 64.8, "O": 16.9}}, "structure": {"cell": {"a": 6.071, "c": 9.973}, "sites": [["Fr", "1a", 0, 0, 0], ["Fr", "4i", 0, 0.5, 0.2727], ["Ag", "1b", 0, 0, 0.5], ["Po", "1c", 0.5, 0.5, 0], ["O", "2g", 0, 0, 0.2985]], "relaxed_in": "r²SCAN+rVV10", "starting_structure": "a guess, made by putting other elements into another crystal's structure, with its cell estimated from like compounds, by learned potentials and a fit to DFT's volumes"}, "ground_state": {"method": "r²SCAN+rVV10", "program": "our DFT code", "energy_above_hull_meV_per_atom": 12, "magnetic_order": "none"}, "notes_on_the_results": {"notes": ["The basins leave out 5% of the cell, where the density is under 0.001 electrons per bohr³."]}, "run_times": {"this_property": ["Our DFT code, r²SCAN+rVV10 single point with Bader charges (9 atoms, 100 k-points): 31 s on 4 vCPUs (Intel Xeon)."]}}